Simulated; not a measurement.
{"material": "P6₃/mmc NiAs(10-10) on P2₁2₁2₁ BaSiO₃(001)", "family": "metals on semiconductors and insulators", "design": {"substrate": "BaSiO3", "film": "NiAs", "fit": 1}, "method": "One abrupt interface between two stoichiometric slabs in vacuum, at 0 K, with the film strained to the substrate. Indices are on the axes of each space group's standard setting. Each crystal was relaxed beforehand in r²SCAN+rVV10 in VASP. The learned potential PET-MAD ranked its faces and endings, and with D3 chose the arrangement, and but for magnetic metals and some other magnets set the film's thinning and inner displacements and each slab's far face, which DFT holds as they are. r²SCAN+rVV10 in our DFT code (PAW, 480 eV, dipole correction) relaxed up to 6 Å on each side of the interface, and the same atoms of each slab alone, for up to three pairs of endings. The values are those of the pair with the highest work of separation less the cost of its two cuts, which is the potential's less what the bare slabs gain in DFT. Band edges are those of the unstrained bulk crystals in HSE06, plus any spin–orbit shift from r²SCAN in VASP, lined up by the atoms' potentials in each slab's middle, and followed to the interface along any field there.", "check_against_measurements": {"summary": "The barriers were compared with published measurements on 249 pairs, whatever face was measured and with a pair's two barriers related by its measured gap, and were 0.45 eV off for electrons and 0.53 for holes (root mean square), with the largest misses on wide gaps. Their differences between two substrates under one metal beat predicting none, though for electrons only narrowly without the gaps of over 5 eV, but those between two metals on one substrate didn't: they were 0.44 eV off against 0.38, though 70% of those measured at 0.2 eV or more had the right sign. The works were compared with those of 62 pairs, mostly from liquid drops on ceramics or glass and then raised by 28% (the median by which the solid metals' calculated surface energies exceed their liquids' measured surface tensions), and were 0.76 J/m² too high on average, most of all on nitrides, SiC and diamond, and their differences were worse than predicting none (1.04 against 0.54 J/m²). The dipole is unchecked. Where two metals' barriers were calculated to differ by 0.65 eV or more, the measured difference was typically a third of that, so a ranking of metals is the calculation's, and may not hold in real contacts. The 25 electron barriers that were calculated at 0.6 eV or less, with 1.5 eV or more for holes, were 0.5 eV too low on average. About a fifth of the library was added after this comparison: most of its magnets, ordered alloys and semimetals, every crystal of over 24 atoms, and those with Pr, Nd or a noble gas. Eleven electron barriers with those metals, seven of them Cr's, were then 0.77 eV off, or 0.43 without Cr on BN, which was 2.2 eV too low. Three more were stopped unfinished.", "properties": {"electron barrier": {"bar": "missed, with an error in a change of substrate of 0.63 eV, against a bar of 0.40 and 1.31 for predicting no change", "least_change_taken_as_resolved": "0.65 eV"}, "hole barrier": {"bar": "missed, with an error in a change of substrate of 0.80 eV, against a bar of 0.40 and 1.71 for predicting no change", "least_change_taken_as_resolved": "0.8 eV"}}, "failed": {"a barrier's change between two metals on one substrate": "an error of 0.44 eV, against a bar of 0.40 and 0.38 for predicting no change", "work of separation": "an error in a change of 1.04 J/m², against a bar of 0.45 and 0.54 for predicting no change"}}, "known_limit": "Against measurements of liquid metals on crystals with a gap, this method's works of separation did worse than predicting no change. They are those of ideal, clean faces, and can be many times the measured ones, above all on diamond, SiC and nitrides.", "warnings": ["Nothing tests how far the two crystals would react in time, or whether this interface could be grown. Other faces, endings or oxygen contents can give very different values."], "substrate": {"formula": "BaSiO3", "space_group": "P2_12_12_1", "lattice_lengths_A": [4.569, 5.577, 12.419], "face": "(001)", "cells_in_the_ending": 1, "outer_planes_before_relaxing": "O, Ba at 0.3 Å, SiO at 1.0 Å, O at 1.5 Å", "on_the_relaxed_bare_face": "each element's outermost atom lies at a depth of 0.0 Å for O, 0.3 Å for Ba and 1.1 Å for Si", "hse06_gap_eV": 6.46, "r2scan_rvv10_gap_without_spin_orbit_coupling_eV": 5.34, "spin_orbit_coupling_included": true, "bare_ionisation_energy_eV": 6.36, "bare_electron_affinity_eV": -0.09}, "film": {"formula": "NiAs", "space_group": "P6_3/mmc", "lattice_lengths_A": [3.593, 3.593, 4.999], "face": "(10-10)", "cells_in_the_ending": 1, "outer_planes_before_relaxing": "As, Ni₂ at 1.0 Å, As at 2.1 Å", "on_the_relaxed_bare_face": "each element's outermost atom lies at a depth of 0.0 Å for As and 1.2 Å for Ni", "note": "The lattice lengths are the unstrained crystal's, and the bare levels the strained film's.", "bare_work_function_eV": 5.03}, "fit": "7 cells of NiAs(10-10) on 5 of BaSiO₃(001), with [1-21-6] along [2-10], in 127.4 Å² and 262 atoms; the film is strained by +4.3% and −2.8% in the plane and −0.5% along its normal", "values": {"electron_barrier_eV": 3.42, "hole_barrier_eV": 3.04, "work_of_separation_J_per_m2": 0.42, "shortest_distance_across_A": 2.01, "interface_dipole_eV": 1.7}, "standard_errors": {}, "definitions": {"electron_barrier_eV": "The substrate's conduction edge less the Fermi level.", "hole_barrier_eV": "The Fermi level less the substrate's valence edge.", "work_of_separation_J_per_m2": "The energy to part the interface into two relaxed slabs, with the film still strained.", "shortest_distance_across_A": "The shortest distance between an atom of the substrate and one of the film.", "interface_dipole_eV": "How far joining raises the film's levels against the substrate's, from where a common vacuum level puts them."}, "search": ["the learned potential PET-MAD, with D3's dispersion, relaxed 32 placings, and has a work of separation of 0.50 J/m² for this one", "BaSiO₃ ends, before relaxing and in one cell of its face, in O, Ba at 0.3 Å, SiO at 1.0 Å, O at 1.5 Å", "NiAs ends, before relaxing and in one cell of its face, in As, Ni₂ at 1.0 Å, As at 2.1 Å"], "other_endings": [], "bonding": "shortest distance across 2.01 Å (As–O, the film's atom first); contacts within 1.17 times their covalent radii and 0.7 Å of both atoms' shortest: As–O 1.6 per nm² at 2.01–2.05 Å, As–Ba 3.9 per nm² at 3.18–3.61 Å, Ni–Ba 3.1 per nm² at 3.67–3.84 Å", "structure": {"cell_A": [[-9.139, 5.577, 0.0], [-4.569, -11.153, 0.0], [0.0, 0.0, 43.2]], "symbols": "O Ba O Si O O Si O Ba O O Ba O Si O O Si O Ba O O Ba O Si O O Si O Ba O O Ba O Si O O Si O Ba O O Ba O Si O O Si O Ba O O Ba O Si O O Si O Ba O O Ba O Si O O Si O Ba O O Ba O Si O O Si O Ba O O Ba O Si O O Si O Ba O O Ba O Si O O Si O Ba O O Ba O Si O O Si O Ba O O Ba O Si O O Si O Ba O O Ba O Si O O Si O Ba O O Ba O Si O O Si O Ba O O Ba O Si O O Si O Ba O As Ni Ni As As Ni Ni As As Ni Ni As As Ni Ni As As Ni Ni As As Ni Ni As As Ni Ni As As Ni Ni As As Ni Ni As As Ni Ni As As Ni Ni As As Ni Ni As As Ni Ni As As Ni Ni As As Ni Ni As As Ni Ni As As Ni Ni As As Ni Ni As As Ni Ni As As Ni Ni As As Ni Ni As As Ni Ni As As Ni Ni As As Ni Ni As As Ni Ni As As Ni Ni As As Ni Ni As As Ni Ni As", "substrate_atoms": 150, "positions_from_the_learned_potential_A": [[-5.67, -3.3, 6.71], [-7.88, -1.78, 7.0], [-5.67, -0.42, 7.5], [-5.37, -4.45, 7.77], [-8.3, -4.4, 8.15], [-6.01, -4.06, 9.28], [-7.64, -3.92, 9.6], [-7.93, -2.35, 9.79], [-5.59, -1.04, 10.45], [-7.98, -4.91, 10.8], [-5.73, -2.15, 12.83], [-8.08, -3.82, 13.16], [-5.74, -5.13, 13.75], [-6.04, -1.11, 14.01], [-7.66, -1.22, 14.38], [-5.38, -1.57, 15.47], [-8.33, -1.68, 15.84], [-8.03, -3.24, 16.1], [-5.8, -4.54, 16.69], [-8.01, -0.64, 17.01], [-5.57, -3.44, 19.05], [-7.9, -1.8, 19.39], [-5.71, -0.45, 19.99], [-5.35, -4.52, 20.21], [-8.3, -4.36, 20.56], [-6.02, -4.04, 21.65], [-7.64, -3.96, 22.06], [-7.94, -2.4, 22.28], [-5.58, -1.01, 22.82], [-7.92, -5.1, 23.11], [-5.67, 2.27, 6.71], [-7.88, 3.79, 7.0], [-10.24, -6.0, 7.5], [-5.37, 1.13, 7.77], [-8.3, 1.17, 8.15], [-6.01, 1.52, 9.28], [-7.64, 1.66, 9.6], [-7.93, 3.23, 9.79], [-10.16, -6.62, 10.45], [-7.98, 0.66, 10.8], [-5.73, 3.43, 12.83], [-8.08, 1.76, 13.16], [-5.74, 0.45, 13.75], [-10.61, -6.68, 14.01], [-7.66, 4.36, 14.38], [-9.95, -7.15, 15.47], [-8.33, 3.89, 15.84], [-8.03, 2.34, 16.1], [-5.8, 1.03, 16.69], [-12.58, -6.22, 17.01], [-5.69, 2.13, 19.01], [-7.86, 3.81, 19.4], [-10.19, -6.11, 20.05], [-5.37, 1.11, 20.2], [-8.35, 1.33, 20.59], [-6.01, 1.62, 21.64], [-7.63, 1.72, 22.06], [-7.93, 3.28, 22.31], [-10.01, -6.73, 22.99], [-7.93, 0.58, 23.11], [-10.24, 2.27, 6.71], [-3.31, -1.78, 7.0], [-1.1, -0.42, 7.5], [-9.94, 1.13, 7.77], [-3.73, -4.4, 8.15], [-10.58, 1.52, 9.28], [-3.07, -3.92, 9.6], [-3.36, -2.35, 9.79], [-1.02, -1.04, 10.45], [-3.41, -4.91, 10.8], [-1.16, -2.15, 12.83], [-3.52, -3.82, 13.16], [-10.31, 0.45, 13.75], [-1.47, -1.11, 14.01], [-3.09, -1.22, 14.38], [-0.81, -1.57, 15.47], [-3.76, -1.68, 15.84], [-3.46, -3.24, 16.1], [-10.37, 1.03, 16.69], [-3.44, -0.64, 17.01], [-10.4, 2.04, 19.12], [-3.34, -1.77, 19.35], [-1.09, -0.48, 20.0], [-9.96, 1.06, 20.31], [-3.76, -4.57, 20.69], [-10.65, 1.46, 21.79], [-3.13, -3.93, 22.09], [-3.43, -2.37, 22.17], [-1.13, -1.08, 22.78], [-3.57, -4.89, 23.34], [-5.67, -8.88, 6.71], [-7.88, -7.36, 7.0], [-5.67, -6.0, 7.5], [-5.37, -10.03, 7.77], [-3.73, 1.17, 8.15], [-6.01, -9.64, 9.28], [-3.07, 1.66, 9.6], [-7.93, -7.93, 9.79], [-5.59, -6.62, 10.45], [-3.41, 0.66, 10.8], [-5.73, -7.72, 12.83], [-3.52, 1.76, 13.16], [-1.17, 0.45, 13.75], [-6.04, -6.68, 14.01], [-7.66, -6.8, 14.38], [-5.38, -7.15, 15.47], [-8.33, -7.26, 15.84], [-8.03, -8.81, 16.1], [-5.8, -10.12, 16.69], [-8.01, -6.22, 17.01], [-5.53, -9.05, 19.06], [-7.91, -7.39, 19.33], [-5.72, -6.04, 19.9], [-5.31, -10.09, 20.25], [-3.73, 1.17, 20.5], [-6.01, -9.59, 21.67], [-3.09, 1.61, 21.99], [-7.96, -7.98, 22.17], [-5.65, -6.71, 22.64], [-3.4, 0.51, 23.07], [-10.24, -3.3, 6.71], [-3.31, -7.36, 7.0], [-10.24, -0.42, 7.5], [-9.94, -4.45, 7.77], [-12.87, -4.4, 8.15], [-10.58, -4.06, 9.28], [-12.21, -3.92, 9.6], [-3.36, -7.93, 9.79], [-10.16, -1.04, 10.45], [-12.55, -4.91, 10.8], [-10.3, -2.15, 12.83], [-12.65, -3.82, 13.16], [-10.31, -5.13, 13.75], [-10.61, -1.11, 14.01], [-3.09, -6.8, 14.38], [-9.95, -1.57, 15.47], [-3.76, -7.26, 15.84], [-12.59, -3.24, 16.1], [-10.37, -4.54, 16.69], [-3.44, -6.22, 17.01], [-10.35, -3.53, 19.13], [-3.28, -7.35, 19.38], [-10.17, -0.52, 20.11], [-9.93, -4.55, 20.3], [-12.86, -4.49, 20.74], [-10.57, -4.16, 21.81], [-12.17, -3.92, 22.14], [-3.31, -7.94, 22.28], [-10.0, -1.02, 22.99], [-12.62, -4.95, 23.34], [-9.78, -6.41, 36.49], [-5.76, 2.57, 35.4], [-11.84, -6.63, 35.41], [-9.46, 4.34, 34.62], [-6.52, 3.55, 33.44], [-7.0, 1.35, 32.48], [-8.64, 3.36, 32.48], [-12.72, -5.61, 31.44], [-9.78, -6.41, 30.43], [-5.71, 2.55, 29.42], [-11.93, -6.66, 29.46], [-9.45, 4.42, 28.38], [-6.52, 3.4, 27.25], [-8.88, -7.36, 26.52], [-10.62, -5.46, 26.36], [-12.62, -5.54, 25.22], [-7.82, 2.35, 36.49], [-8.37, 0.18, 35.4], [-9.88, 2.14, 35.41], [-2.93, -3.62, 34.62], [-9.13, 1.16, 33.44], [-9.61, -1.04, 32.48], [-2.12, -4.61, 32.48], [-1.62, -2.42, 31.44], [-7.82, 2.36, 30.43], [-8.31, 0.19, 29.42], [-9.96, 2.18, 29.4], [-2.96, -3.63, 28.43], [-9.35, 1.31, 27.28], [-7.18, 1.15, 26.51], [-8.75, 3.43, 26.39], [-1.56, -2.95, 25.38], [-1.95, 0.76, 36.49], [-2.5, -1.42, 35.4], [-4.01, 0.54, 35.41], [-6.19, 0.36, 34.62], [-3.25, -0.43, 33.44], [-3.74, -2.63, 32.48], [-5.38, -0.62, 32.48], [-4.88, 1.56, 31.44], [-1.95, 0.76, 30.43], [-2.43, -1.42, 29.41], [-4.03, 0.55, 29.31], [-6.18, 0.36, 28.46], [-2.94, -0.56, 27.2], [-0.78, 0.17, 26.52], [-3.02, 1.65, 26.5], [-5.12, 1.77, 25.39], [-10.43, -0.04, 36.49], [-10.98, -2.21, 35.4], [-3.36, -5.83, 35.41], [-5.54, -6.01, 34.62], [-11.74, -1.23, 33.44], [-12.22, -3.43, 32.48], [-4.73, -7.0, 32.48], [-4.23, -4.81, 31.44], [-10.43, -0.03, 30.43], [-10.95, -2.27, 29.44], [-3.42, -5.82, 29.34], [-5.57, -5.87, 28.39], [-11.55, -1.5, 27.26], [-9.37, -0.89, 26.55], [-2.38, -4.9, 26.48], [-4.31, -4.59, 25.19], [-4.56, -1.63, 36.49], [-5.11, -3.81, 35.4], [-6.62, -1.85, 35.41], [-8.8, -2.03, 34.62], [-5.86, -2.82, 33.44], [-6.35, -5.02, 32.48], [-7.99, -3.01, 32.48], [-7.5, -0.83, 31.44], [-4.56, -1.63, 30.43], [-5.04, -3.79, 29.48], [-6.67, -1.83, 29.43], [-8.8, -1.99, 28.52], [-5.84, -2.72, 27.27], [-3.63, -2.63, 26.38], [-5.16, -0.35, 26.5], [-7.27, -1.04, 25.54], [-3.9, -8.01, 36.49], [-4.46, -10.18, 35.4], [-5.97, -8.22, 35.41], [-8.15, -8.4, 34.62], [-5.21, -9.19, 33.44], [-1.13, -0.24, 32.48], [-7.34, -9.39, 32.48], [-6.84, -7.2, 31.44], [-3.91, -8.0, 30.43], [-4.37, -10.16, 29.4], [-6.02, -8.14, 29.43], [-8.15, -8.4, 28.48], [-5.37, -8.81, 27.26], [-12.31, -3.58, 26.54], [-4.53, -6.69, 26.41], [-6.76, -7.39, 25.5], [-7.17, -4.02, 36.49], [-7.72, -6.2, 35.4], [-9.23, -4.24, 35.41], [-11.41, -4.42, 34.62], [-8.48, -5.21, 33.44], [-8.96, -7.41, 32.48], [-10.6, -5.4, 32.48], [-10.11, -3.22, 31.44], [-7.17, -4.02, 30.43], [-7.69, -6.2, 29.38], [-9.26, -4.2, 29.41], [-11.37, -4.56, 28.45], [-8.53, -5.19, 27.31], [-6.44, -5.15, 26.33], [-8.07, -3.05, 26.56], [-10.15, -3.26, 25.47]], "relaxed_positions_A": [[-5.67, -3.3, 6.71], [-7.88, -1.78, 7.0], [-5.67, -0.42, 7.5], [-5.37, -4.45, 7.77], [-8.3, -4.4, 8.15], [-6.01, -4.06, 9.28], [-7.64, -3.92, 9.6], [-7.93, -2.35, 9.79], [-5.59, -1.04, 10.45], [-7.98, -4.91, 10.8], [-5.73, -2.15, 12.83], [-8.08, -3.82, 13.16], [-5.74, -5.13, 13.75], [-6.04, -1.11, 14.01], [-7.66, -1.22, 14.38], [-5.38, -1.57, 15.47], [-8.33, -1.68, 15.84], [-8.03, -3.24, 16.1], [-5.8, -4.54, 16.69], [-8.01, -0.64, 17.01], [-5.57, -3.43, 19.05], [-7.9, -1.8, 19.38], [-5.7, -0.44, 19.95], [-5.36, -4.51, 20.2], [-8.31, -4.36, 20.55], [-6.01, -4.04, 21.64], [-7.64, -3.96, 22.04], [-7.94, -2.4, 22.27], [-5.59, -1.03, 22.77], [-7.92, -5.11, 23.1], [-5.67, 2.27, 6.71], [-7.88, 3.79, 7.0], [-10.24, -6.0, 7.5], [-5.37, 1.13, 7.77], [-8.3, 1.17, 8.15], [-6.01, 1.52, 9.28], [-7.64, 1.66, 9.6], [-7.93, 3.23, 9.79], [-10.16, -6.62, 10.45], [-7.98, 0.66, 10.8], [-5.73, 3.43, 12.83], [-8.08, 1.76, 13.16], [-5.74, 0.45, 13.75], [-10.61, -6.68, 14.01], [-7.66, 4.36, 14.38], [-9.95, -7.15, 15.47], [-8.33, 3.89, 15.84], [-8.03, 2.34, 16.1], [-5.8, 1.03, 16.69], [-12.58, -6.22, 17.01], [-5.68, 2.14, 19.0], [-7.87, 3.81, 19.39], [-10.2, -6.1, 20.03], [-5.37, 1.11, 20.18], [-8.33, 1.3, 20.56], [-6.01, 1.61, 21.63], [-7.64, 1.71, 22.04], [-7.93, 3.27, 22.27], [-10.04, -6.71, 22.96], [-7.94, 0.57, 23.09], [-10.24, 2.27, 6.71], [-3.31, -1.78, 7.0], [-1.1, -0.42, 7.5], [-9.94, 1.13, 7.77], [-3.73, -4.4, 8.15], [-10.58, 1.52, 9.28], [-3.07, -3.92, 9.6], [-3.36, -2.35, 9.79], [-1.02, -1.04, 10.45], [-3.41, -4.91, 10.8], [-1.16, -2.15, 12.83], [-3.52, -3.82, 13.16], [-10.31, 0.45, 13.75], [-1.47, -1.11, 14.01], [-3.09, -1.22, 14.38], [-0.81, -1.57, 15.47], [-3.76, -1.68, 15.84], [-3.46, -3.24, 16.1], [-10.37, 1.03, 16.69], [-3.44, -0.64, 17.01], [-10.37, 2.07, 19.1], [-3.34, -1.77, 19.34], [-1.09, -0.47, 19.98], [-9.95, 1.07, 20.27], [-3.75, -4.56, 20.65], [-10.63, 1.46, 21.76], [-3.12, -3.94, 22.05], [-3.41, -2.38, 22.16], [-1.13, -1.08, 22.78], [-3.52, -4.92, 23.3], [-5.67, -8.88, 6.71], [-7.88, -7.36, 7.0], [-5.67, -6.0, 7.5], [-5.37, -10.03, 7.77], [-3.73, 1.17, 8.15], [-6.01, -9.64, 9.28], [-3.07, 1.66, 9.6], [-7.93, -7.93, 9.79], [-5.59, -6.62, 10.45], [-3.41, 0.66, 10.8], [-5.73, -7.72, 12.83], [-3.52, 1.76, 13.16], [-1.17, 0.45, 13.75], [-6.04, -6.68, 14.01], [-7.66, -6.8, 14.38], [-5.38, -7.15, 15.47], [-8.33, -7.26, 15.84], [-8.03, -8.81, 16.1], [-5.8, -10.12, 16.69], [-8.01, -6.22, 17.01], [-5.54, -9.04, 19.06], [-7.92, -7.39, 19.33], [-5.71, -6.04, 19.88], [-5.31, -10.08, 20.24], [-3.73, 1.18, 20.48], [-6.02, -9.58, 21.66], [-3.09, 1.61, 21.98], [-7.96, -7.98, 22.18], [-5.66, -6.72, 22.61], [-3.39, 0.49, 23.06], [-10.24, -3.3, 6.71], [-3.31, -7.36, 7.0], [-10.24, -0.42, 7.5], [-9.94, -4.45, 7.77], [-12.87, -4.4, 8.15], [-10.58, -4.06, 9.28], [-12.21, -3.92, 9.6], [-3.36, -7.93, 9.79], [-10.16, -1.04, 10.45], [-12.55, -4.91, 10.8], [-10.3, -2.15, 12.83], [-12.65, -3.82, 13.16], [-10.31, -5.13, 13.75], [-10.61, -1.11, 14.01], [-3.09, -6.8, 14.38], [-9.95, -1.57, 15.47], [-3.76, -7.26, 15.84], [-12.59, -3.24, 16.1], [-10.37, -4.54, 16.69], [-3.44, -6.22, 17.01], [-10.33, -3.51, 19.11], [-3.28, -7.36, 19.37], [-10.17, -0.51, 20.05], [-9.93, -4.54, 20.27], [-12.85, -4.48, 20.71], [-10.57, -4.15, 21.78], [-12.17, -3.92, 22.13], [-3.31, -7.94, 22.28], [-10.03, -1.02, 22.97], [-12.6, -4.95, 23.32], [-9.77, -6.42, 36.54], [-5.75, 2.56, 35.45], [-11.83, -6.63, 35.46], [-9.45, 4.34, 34.67], [-6.51, 3.55, 33.49], [-6.99, 1.35, 32.53], [-8.63, 3.36, 32.53], [-12.71, -5.61, 31.49], [-9.77, -6.41, 30.48], [-5.71, 2.56, 29.45], [-11.9, -6.65, 29.54], [-9.42, 4.4, 28.41], [-6.53, 3.43, 27.25], [-8.85, -7.34, 26.56], [-10.62, -5.46, 26.42], [-12.6, -5.6, 25.22], [-7.81, 2.35, 36.54], [-8.36, 0.17, 35.45], [-9.87, 2.13, 35.46], [-2.92, -3.63, 34.67], [-9.12, 1.16, 33.49], [-9.6, -1.04, 32.53], [-2.11, -4.61, 32.53], [-1.61, -2.43, 31.49], [-7.81, 2.35, 30.48], [-8.29, 0.2, 29.47], [-9.96, 2.16, 29.45], [-2.96, -3.64, 28.46], [-9.35, 1.32, 27.3], [-7.16, 1.17, 26.57], [-8.77, 3.42, 26.39], [-1.58, -3.03, 25.4], [-1.94, 0.75, 36.54], [-2.49, -1.42, 35.45], [-4.0, 0.54, 35.46], [-6.18, 0.36, 34.67], [-3.24, -0.43, 33.49], [-3.73, -2.63, 32.53], [-5.37, -0.62, 32.53], [-4.88, 1.56, 31.49], [-1.94, 0.76, 30.48], [-2.41, -1.43, 29.43], [-4.03, 0.55, 29.42], [-6.15, 0.33, 28.48], [-2.9, -0.56, 27.21], [-0.74, 0.22, 26.58], [-2.99, 1.66, 26.5], [-5.11, 1.81, 25.42], [-10.42, -0.04, 36.54], [-10.98, -2.22, 35.45], [-3.35, -5.83, 35.46], [-5.53, -6.02, 34.67], [-11.73, -1.23, 33.49], [-12.21, -3.43, 32.53], [-4.72, -7.0, 32.53], [-4.22, -4.82, 31.49], [-10.42, -0.04, 30.48], [-10.93, -2.26, 29.48], [-3.41, -5.82, 29.4], [-5.55, -5.89, 28.43], [-11.52, -1.54, 27.27], [-9.36, -0.87, 26.58], [-2.41, -4.95, 26.5], [-4.3, -4.57, 25.17], [-4.55, -1.64, 36.54], [-5.1, -3.81, 35.45], [-6.61, -1.85, 35.46], [-8.79, -2.03, 34.67], [-5.86, -2.82, 33.49], [-6.34, -5.02, 32.53], [-7.98, -3.01, 32.53], [-7.49, -0.83, 31.49], [-4.55, -1.63, 30.48], [-5.03, -3.78, 29.54], [-6.66, -1.85, 29.47], [-8.79, -2.0, 28.54], [-5.82, -2.71, 27.26], [-3.62, -2.62, 26.42], [-5.12, -0.31, 26.5], [-7.25, -1.01, 25.56], [-3.89, -8.01, 36.54], [-4.45, -10.18, 35.45], [-5.96, -8.22, 35.46], [-8.14, -8.41, 34.67], [-5.2, -9.2, 33.49], [-1.12, -0.24, 32.53], [-7.33, -9.39, 32.53], [-6.83, -7.21, 31.49], [-3.9, -8.0, 30.48], [-4.38, -10.18, 29.46], [-6.01, -8.15, 29.47], [-8.15, -8.42, 28.51], [-5.35, -8.79, 27.29], [-12.34, -3.59, 26.53], [-4.5, -6.67, 26.44], [-6.75, -7.38, 25.53], [-7.16, -4.03, 36.54], [-7.71, -6.2, 35.45], [-9.22, -4.24, 35.46], [-11.41, -4.42, 34.67], [-8.47, -5.21, 33.49], [-8.95, -7.41, 32.53], [-10.59, -5.4, 32.53], [-10.1, -3.22, 31.49], [-7.16, -4.02, 30.48], [-7.68, -6.2, 29.44], [-9.28, -4.21, 29.47], [-11.39, -4.51, 28.48], [-8.53, -5.15, 27.36], [-6.44, -5.15, 26.4], [-8.03, -3.02, 26.59], [-10.12, -3.32, 25.49]], "largest_force_eV_per_A": 0.064}, "run_times": ["structure search with the learned potential PET-MAD and D3 (262 atoms): 871 s on 16 vCPUs (AMD EPYC).", "r²SCAN+rVV10 potentials and edges of a bulk crystal in our DFT code (20 atoms): 14 s on 16 vCPUs (AMD EPYC).", "HSE06 band edges of a bulk crystal in our DFT code (20 atoms): 12 s on 16 vCPUs (AMD EPYC).", "r²SCAN+rVV10 relaxation of a slab in our DFT code, 3 runs (112 to 262 atoms): 118 to 1,043 s each on 16 vCPUs (AMD EPYC, Intel Xeon).", "r²SCAN+rVV10 single point of a slab in our DFT code (262 atoms): 565 s on 60 vCPUs (AMD EPYC).", "r²SCAN+rVV10 single point of a slab in our DFT code, 2 runs (112 to 150 atoms): 192 to 368 s each on 16 vCPUs (AMD EPYC)."]}